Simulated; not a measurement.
{"formula": "Na6Si2S7", "space_group": "C2/c", "property": "relaxed structure and formation energy", "method": {"name": "r²SCAN", "program": "dft", "known_error": "On compounds other than oxides and halides in our tests, it missed measured formation enthalpies by 0.06 eV per atom and volumes by 1.6% on average. Its competing phases and elements may have used any of our builds. Put on one zero, their energies agreed within 0.13 meV per atom in nine of ten, but about one magnetic run in fifty ended in another state."}, "notes": ["A learned potential took the relaxation's first steps, and DFT finished it. No distortion of lower symmetry was looked for, except any that an order of spins or orbitals brings, so the crystal may be unstable against one.", "The hull is built from a list of measured and predicted phases of these elements, in the same method. Most of those were relaxed by a learned potential and then loosely by DFT, which in a few left the potential's cell as it was.", "A label such as Na1 counts that element's sites, in the structure's order.", "The formation energy is relative to bcc Na, diamond Si and orthorhombic S₈.", "Our list of phases has no other structure of this formula, so none was compared.", "The gap in r²SCAN is typically 20 to 30% too narrow, by our tests."], "structure": {"cell": {"a": 9.025, "b": 10.31, "c": 14.923, "beta": 105.24}, "sites": [["Na", "4a", 0, 0, 0], ["Na", "4e", 0, 0.0799, 0.25], ["Na", "8f", 0.1183, 0.3535, 0.5753], ["Na", "8f", 0.232, 0.2203, 0.8616], ["Si", "8f", 0.1553, 0.421, 0.36], ["S", "4e", 0, 0.5341, 0.25], ["S", "8f", 0.0553, 0.2493, 0.3932], ["S", "8f", 0.1402, 0.1203, 0.6791], ["S", "8f", 0.1949, 0.4391, 0.9687]], "relaxed_in": "r²SCAN", "before_relaxation": {"source": "a guess, made by putting other elements into another crystal's structure, and relaxing or resizing it with learned potentials", "space_group": "C2/c", "cell": {"a": 9.022, "b": 10.306, "c": 14.918, "beta": 105.19}, "sites": [["Na", "4a", 0, 0, 0], ["Na", "4e", 0, 0.0786, 0.25], ["Na", "8f", 0.1186, 0.3546, 0.5752], ["Na", "8f", 0.2328, 0.2205, 0.8623], ["Si", "8f", 0.1556, 0.4191, 0.3601], ["S", "4e", 0, 0.5317, 0.25], ["S", "8f", 0.0553, 0.2474, 0.394], ["S", "8f", 0.1394, 0.1219, 0.679], ["S", "8f", 0.1951, 0.4395, 0.9683]]}}, "values": {"formation_energy_eV_per_atom": -1.249, "energy_above_hull_meV_per_atom": 0, "cohesive_energy_eV_per_atom": 3.68, "band_gap_eV": 3.78, "gap_is_direct": false, "least_direct_gap_eV": 3.83, "density_g_per_cm3": 2.07, "volume_Å3_per_atom": 22.33, "magnetic_order": "none", "dimensions_of_bonding": 3, "is_polar": false, "nearest_neighbours_Å": {"Si–S": 2.1, "Na–S": 2.7}, "neighbours": {"Na1 and Na3": "6 S at 2.74 to 3.28 Å", "Na2": "4 S (2 at 2.70 and 2 at 2.77 Å) [NaS₄, with angles of 84, 99, 101 and 141°]", "Na4": "6 S (4 at 2.82 to 2.94 and 2 at 3.41 to 3.43 Å)", "Si": "4 S at 2.10 to 2.19 Å [SiS₄ tetrahedron, angles 99 to 113°]", "S1": "2 Si at 2.19 Å (116° apart) and 4 Na (2 at 3.28 and 2 at 3.43 Å)", "S2 and S4": "1 Si at 2.10 to 2.13 Å and 5 Na at 2.70 to 3.13 Å", "S3": "1 Si at 2.12 Å and 5 Na (4 at 2.77 to 2.92 and 1 at 3.41 Å)"}, "shortest_distances_of_other_pairs_Å": {"Na–Si": 3.36, "Si–Si": 3.71, "Na–Na": 3.79}, "lowest_mixture_of_other_formulas": [{"formula": "Na4SiS4", "space_group": "Pnma", "share_of_atoms": 0.6, "formation_energy_eV_per_atom": -1.27, "structure_is_by_analogy": true}, {"formula": "Na2SiS3", "space_group": "P2_1/c", "share_of_atoms": 0.4, "formation_energy_eV_per_atom": -1.194, "structure_is_by_analogy": true}], "energy_above_that_mixture_meV_per_atom": -9}, "notes_on_the_results": {"notes": ["Through its 4 to 6 S, each Na shares faces with 0 to 2 Na, edges with 4 to 10 Na and 0 to 3 Si, and corners with 4 to 8 Na (Na–S–Na 82 to 174°) and 1 to 5 Si. Through its 4 S, Si shares edges with 5 Na, and corners with 9 Na and 1 Si (Si–S–Si 116°).", "The relaxed crystal is itself among the listed phases, one built by analogy with a form of Na₆Ge₂S₇.", "No moments survive from a start with parallel spins.", "The band gap is indirect, from the zone-boundary point k = (0, 1, 0) to Γ. The least direct gap lies at Γ. Here k is in the reciprocal axes of the conventional cell."]}, "run_times": {"relaxation_and_ground_state": ["The learned potential PET-MAD, first guess at the structure, which DFT may not use (30 atoms): 17 s on 4 vCPUs (AMD EPYC).", "r²SCAN single point, 2 runs (30 atoms): 15 s (18 k-points, spin-polarised) and 19 s (72 k-points) on 16 vCPUs (Intel Xeon).", "r²SCAN relaxation (30 atoms, 18 k-points, 6 steps): 20 s on 16 vCPUs (Intel Xeon).", "r²SCAN single point with band energies, 2 runs (30 atoms, 18 k-points): 11 s (bands at 11 k-points) and 23 s (bands at 51 k-points) on 16 vCPUs (Intel Xeon).", "Together these used 25 vCPU-minutes."]}}